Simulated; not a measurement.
{"formula": "BaPt4Si12", "space_group": "Im-3", "property": "orbital make-up of the electronic states", "method": {"name": "r²SCAN, with Löwdin's projections of the states", "program": "our DFT code", "known_error": "In our tests on 61 crystals, our DFT code and VASP agreed within 0.05 eV on a centre and 1 point on a share nine times in ten, but another choice of orbitals often changes a share by 10 to 60% of itself, and typically moves a centre by 0.1 eV, or by 0.3 for an early metal's d and 0.7 for a metal's p."}, "notes": ["Our DFT code projects the states on free atoms' orbitals, made orthogonal by Löwdin's method, and our own script averages over energy, so counts and shares are approximate.", "A shell's centre is the mean energy of the middle 80% of its filled states, over all its element's atoms, and its marks are the means around their 10% and 90% points. Its count includes its share of the bonds, so a formally empty shell has one too.", "Energies are from the Fermi level, and states are counted down to −12 eV, or −17 for Ba 5p and Si 3p. A shell may have gaps between its marks, so its centre is a mean and needn't be a level. Weight in a distant band can pull a mark far out, and the centre too.", "Densities of states are of both spins, and are converged to about 5%, except beside narrow peaks and in dips. Those at the Fermi level are averaged over about 0.1 eV, so beside a steep edge they take in its tail.", "The rest of the states lies in shells that aren't named, such as most elements' outer s, or in no orbital, as between the atoms. Most metals' empty p shells aren't projected on, so their neighbours' counts and shares take in part of that weight.", "The empty d shell of Ba is projected on for the shares, and not for the counts.", "The d shell of Ba is wide enough to take in part of the neighbours' states, so its weight at the Fermi level can be too high.", "These states are calculated without spin–orbit coupling, which would split Ba 5p and Pt 5d."], "values": {"filled_shells": {"Ba 5p": {"electrons_per_atom": 5.9, "centre_eV": -12.78, "lower_mark_eV": -13.0, "upper_mark_eV": -9.7}, "Pt 5d": {"electrons_per_atom": 8.9, "centre_eV": -4.1, "lower_mark_eV": -6.3, "upper_mark_eV": -2.2}, "Si 3p": {"electrons_per_atom": 2.7, "centre_eV": -3.34, "lower_mark_eV": -8.3, "upper_mark_eV": -0.5}}, "states_at_the_fermi_level_per_eV_per_atom": 0.55, "mean_states_per_eV_per_atom_in_ranges_from_the_fermi_level": {"−1.5 to 0 eV": 0.55, "−0.3 to 0 eV": 0.53, "0 to 0.3 eV": 0.51, "0 to 1.5 eV": 0.23}, "shares_at_the_fermi_level_percent": {"Si 3p": 77, "Pt 5d": 7, "Ba 5d": 4, "the rest": 12}, "states_at_the_fermi_level_per_eV_per_atom_of_its_element": {"Ba 5d": 0.35, "Pt 5d": 0.16, "Si 3p": 0.61}}, "structure": {"cell": {"a": 8.432}, "sites": [["Ba", "2a", 0, 0, 0], ["Pt", "8c", 0.25, 0.25, 0.25], ["Si", "24g", 0, 0.149, 0.3597]], "relaxed_in": "r²SCAN", "starting_structure": "a guess, made by putting other elements into another crystal's structure, and relaxing or resizing it with learned potentials"}, "ground_state": {"method": "r²SCAN", "program": "our DFT code", "energy_above_hull_meV_per_atom": 81, "magnetic_order": "none"}, "notes_on_the_results": {"notes": ["Within 1.5 eV of the Fermi level the density of states, per eV and atom and averaged over about 0.1 eV, is highest (0.63) at the lower end of that range. Within 1.5 eV of the Fermi level it is lowest (0.023) at the upper end of that range."]}, "run_times": {"this_property": ["Our DFT code, r²SCAN single point with density of states, 2 runs (17 atoms, 6×6×6 k-mesh, 11×11×11 k-mesh for the density of states): 14 to 20 s each on 16 vCPUs (AMD EPYC).", "Of these, the runs added for the analysis of the shells (methods run: r²SCAN) used 3.7 vCPU-minutes.", "Of these, the runs added for the analysis of the Fermi level (methods run: r²SCAN) used 5.3 vCPU-minutes.", "A calculation may also rest on runs that weren't added for it."]}}